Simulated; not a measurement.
{"property": "wetting of a surface by a metal: the energies of its first pseudomorphic layers", "metal": "Al", "substrate": "monolayer WSe₂", "series": ["Whole layers on monolayer WSe₂, by the metal", "Whole layers of Al, by the substrate"], "slab": "It's one free-standing layer. Its cell has 3 atoms.", "method": "Plane-wave PAW DFT, with a dipole correction, a 15×15 k-mesh and 0.15 eV of Gaussian smearing, from which the energies are extrapolated to none. r²SCAN+rVV10 (cutoff 450 eV) chose the structures. PBEsol (420 eV) and rev-vdW-DF2 (420 eV) relaxed those again wherever they give a value, with no wider search. Each of these has its own lattice constant. In the DFT code each final energy had a search for lower electronic states with collinear spins, which doesn't try every magnetic order. There is no spin–orbit, zero-point or thermal term, and no vibrations were calculated. The free atom is in each method's lowest state, which needn't be the real atom's.", "search": "Each layer has one atom in the face's smallest cell. It was relaxed from several symmetric places on each of the lowest stacks so far. Each method then relaxed the best again from a shifted start with no symmetry, while the other places may be saddles. Structures in which the metal tears the sheet weren't searched for, and can lie lower. The face's smallest cell allows nothing with a longer period, such as a slightly denser or looser layer, a dislocation, a ripple, or an alloy or antiferromagnetic order within a layer, any of which could lie lower. The clean face is unreconstructed too, which favours wetting where the real one reconstructs.", "definitions": "A layer's energy is the best stack's with it less the best without it, for each atom, over the unstrained bulk metal. If the first is negative, a whole layer is lower than large islands on this bare surface, so the metal wets it in equilibrium. If it's positive, this pseudomorphic layer alone doesn't wet.", "known_errors": "This method missed our own mark against measurements. In r²SCAN+rVV10 the first layer's sign gave the observed growth in 29 of 35 pairs, and wrongly said 'wets' in 1 and 'does not wet' in 5, while guessing that metals alone are wetted gets 29. Most of the latter misses are cobalt's. Real growth needn't be in equilibrium, and no nitride or carbide was among those pairs. On twelve of their own faces, metals' layers, which should be zero, were within 0.04 eV of it (about 1% of their cohesive energies). The smallest cell can hold a layer that isn't stable. ", "layers'_energies_over_the_bulk_metal_eV": {"layer 1": {"r²SCAN+rVV10": 1.38, "PBEsol": 1.26, "rev-vdW-DF2": 1.11}, "layer 2": {"r²SCAN+rVV10": 0.39, "PBEsol": 0.31, "rev-vdW-DF2": 0.31}, "layer 3": {"r²SCAN+rVV10": 0.26, "PBEsol": 0.17, "rev-vdW-DF2": 0.13}}, "agreement_on_the_sign": {"layer 1": "all 3 methods agree", "layer 2": "all 3 methods agree", "layer 3": "all 3 methods agree"}, "first_layer's_change_of_the_surface_energy_J_per_m2": {"r²SCAN+rVV10": 2.34, "PBEsol": 2.19, "rev-vdW-DF2": 1.88}, "first_layer's_binding_against_free_atoms_eV": {"r²SCAN+rVV10": 2.36, "PBEsol": 2.55, "rev-vdW-DF2": 2.23}, "free_atom's_unpaired_electrons": {"r²SCAN+rVV10": 1.0, "PBEsol": 1.0, "rev-vdW-DF2": 1.0}, "bulk_metal_cohesive_energy_eV": {"r²SCAN+rVV10": 3.74, "PBEsol": 3.81, "rev-vdW-DF2": 3.35}, "in_r²SCAN+rVV10": {"surface_cell_ang": [[3.299, 0.0], [1.65, 2.857]], "bulk_metal": "fcc, with a = 3.990 Å", "principal_strains_of_the_layers_percent": {"against its own fcc (111)": [17.0, 17.0]}, "clean_slab": {"highest_filled_and_lowest_empty_level_on_the_mesh_from_the_vacuum_eV": [-5.35, -3.64]}, "with 1 layer": {"neighbours_beneath_from_the_first_layer_up": ["1 Se at 2.74 Å, and straight above Se at a depth of 2.74 Å"], "top_layer's_other_places_over_this_one_eV": {"2 Se at 3.27 Å": 0.11}, "bader_charges_from_the_first_layer_up_e": [0.23], "Hirshfeld_moments_from_the_first_layer_up_muB": [0.0], "work_function_eV": 3.62, "atoms_ang": ["Se 1.650 0.477 1.731", "W 0.000 -0.475 3.402", "Se 1.650 0.478 5.084", "Al 3.299 3.330 7.827"]}, "with 2 layers": {"neighbours_beneath_from_the_first_layer_up": ["1 Se at 2.64 Å, and straight above Se at a depth of 2.64 Å", "3 Al at 2.71 Å, and straight above W at a depth of 6.26 Å"], "bader_charges_from_the_first_layer_up_e": [0.17, 0.12], "Hirshfeld_moments_from_the_first_layer_up_muB": [0.0, 0.0], "work_function_eV": 4.12, "atoms_ang": ["Se 1.650 0.477 1.793", "W 0.000 -0.476 3.461", "Se 1.650 0.477 5.147", "Al 3.299 3.331 7.791", "Al 6.599 5.236 9.718"]}, "with 3 layers": {"neighbours_beneath_from_the_first_layer_up": ["1 Se at 2.99 Å, and straight above Se at a depth of 2.99 Å", "3 Al at 2.82 Å", "3 Al at 2.83 Å, and straight above W at a depth of 8.83 Å"], "bader_charges_from_the_first_layer_up_e": [0.07, 0.05, 0.0], "Hirshfeld_moments_from_the_first_layer_up_muB": [0.0, 0.0, 0.0], "work_function_eV": 4.63, "atoms_ang": ["Se 1.816 0.572 1.617", "W 0.166 -0.381 3.282", "Se 1.816 0.572 4.959", "Al 3.465 3.428 7.948", "Al 5.114 4.381 10.021", "Al 6.764 5.333 12.117"]}}, "run_times": ["r²SCAN+rVV10 scan of a sheet's lattice constant in the DFT code (3 atoms): 15 s on 8 vCPUs (AMD EPYC).", "r²SCAN+rVV10 relaxation of a clean slab (3 atoms): 20 s on 16 vCPUs (AMD EPYC).", "r²SCAN+rVV10 relaxation of whole layers, with the search for lower states, in the DFT code, 26 runs (4 to 6 atoms): 38 to 273 s each on 8 vCPUs (AMD EPYC, Intel Xeon).", "r²SCAN+rVV10 relaxation of whole layers from a shifted start, with no symmetry, in the DFT code, 3 runs (4 to 6 atoms): 19 to 22 s each on 8 vCPUs (AMD EPYC).", "PBEsol scan of a sheet's lattice constant in the DFT code (3 atoms): 18 s on 8 vCPUs (AMD EPYC).", "PBEsol relaxation of a clean slab (3 atoms): 4 s on 16 vCPUs (AMD EPYC).", "PBEsol relaxation of whole layers, with the search for lower states, in the DFT code, 3 runs (4 to 6 atoms): 20 to 30 s each on 8 vCPUs (AMD EPYC).", "PBEsol relaxation of whole layers from a shifted start, with no symmetry, in the DFT code, 3 runs (4 to 6 atoms): 12 to 13 s each on 8 vCPUs (AMD EPYC).", "rev-vdW-DF2 scan of a sheet's lattice constant in the DFT code (3 atoms): 22 s on 8 vCPUs (AMD EPYC).", "rev-vdW-DF2 relaxation of a clean slab (3 atoms): 6 s on 16 vCPUs (AMD EPYC).", "rev-vdW-DF2 relaxation of whole layers, with the search for lower states, in the DFT code, 3 runs (4 to 6 atoms): 28 to 38 s each on 8 vCPUs (AMD EPYC).", "rev-vdW-DF2 relaxation of whole layers from a shifted start, with no symmetry, in the DFT code, 3 runs (4 to 6 atoms): 14 to 21 s each on 8 vCPUs (AMD EPYC).", "r²SCAN+rVV10 single point of a clean slab, with the search for lower states, in the DFT code (3 atoms): 19 s on 16 vCPUs (AMD EPYC).", "r²SCAN+rVV10 states of a free atom in the DFT code (1 atoms): 222 s on 8 vCPUs (AMD EPYC).", "r²SCAN+rVV10 relaxation of a bulk metal in the DFT code (1 atoms): 7 s on 8 vCPUs (AMD EPYC).", "PBEsol single point of a clean slab, with the search for lower states, in the DFT code (3 atoms): 12 s on 16 vCPUs (AMD EPYC).", "PBEsol states of a free atom in the DFT code (1 atoms): 65 s on 8 vCPUs (AMD EPYC).", "PBEsol relaxation of a bulk metal in the DFT code (1 atoms): 5 s on 8 vCPUs (AMD EPYC).", "rev-vdW-DF2 single point of a clean slab, with the search for lower states, in the DFT code (3 atoms): 13 s on 16 vCPUs (AMD EPYC).", "rev-vdW-DF2 states of a free atom in the DFT code (1 atoms): 147 s on 8 vCPUs (AMD EPYC).", "rev-vdW-DF2 relaxation of a bulk metal in the DFT code (1 atoms): 6 s on 8 vCPUs (AMD EPYC)."]}